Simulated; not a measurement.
{"series": "Ordered monolayers: R = 11-hydroxyundecyl; bare W(110); 4.72 molecules per nm²", "what_changes": "the head", "about": "These values are gathered from the members' own records, and the series may have further members that aren't given here. A pair of members is compared in the methods that have both. The methods disagree on it if two put it in opposite orders, each by more than any stated margin, and it's otherwise too close to tell if one is within that margin. Signs are counted likewise. A percentage is null where the mean size is within the margin. Agreement between methods doesn't show that they're right.", "quantities": [{"quantity": "the energy of the equation, per molecule, in eV", "methods_and_checks": ["Plane-wave PAW DFT in VASP 6.6.1, at 0 K with no vibrations. rev-vdW-DF2 relaxed the structures, and r²SCAN+rVV10, optB88-vdW and BEEF-vdW are single points on those. These calculations missed our marks against measured monolayers, as their changes of work function are off by 69 to 87%, mostly too negative, and their energies are unchecked. A second, harder search of 55 random layers found a packing over 0.1 eV lower for 3 of them, by up to 0.3 eV (16%). It moved their changes of work function, which depend strongly on the packing, by about 0.14 eV (12%) on average, and by up to 1.6 eV."], "members": [{"member": "R–COOH → RCOO* + ½ H₂", "note": "A carboxylate has bent over, and binds through its carbon too, with two single C–O bonds. Its dipole is unlike the upright form's.", "rev-vdW-DF2": -3.16, "r²SCAN+rVV10": -3.31, "optB88-vdW": -3.56}, {"member": "R–PO(OH)₂ → RPO₃H* + ½ H₂", "rev-vdW-DF2": -3.78, "r²SCAN+rVV10": -4.02, "optB88-vdW": -4.25, "BEEF-vdW": -3.08}, {"member": "R–SH → RS* + ½ H₂", "rev-vdW-DF2": -3.32, "r²SCAN+rVV10": -3.51, "optB88-vdW": -3.61, "BEEF-vdW": -2.85}]}, {"quantity": "the change of work function, in eV"}]}